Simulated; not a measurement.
{"material": "I4/mcm Ba₃TiS₅(001) on I-42d MgGeAs₂(001)", "family": "junctions of semiconductors and insulators", "design": {"substrate": "MgGeAs2", "film": "Ba3TiS5", "fit": 1}, "method": "One abrupt interface between two stoichiometric slabs in vacuum, at 0 K, with the film strained to the substrate. Indices are on the axes of each space group's standard setting. Each crystal was relaxed beforehand in r²SCAN+rVV10 in VASP. The learned potential PET-MAD ranked its faces and endings, and with D3 chose the arrangement, and but for magnetic metals and some other magnets set the film's thinning and inner displacements and each slab's far face, which DFT holds as they are. r²SCAN+rVV10 in our DFT code (PAW, 480 eV, dipole correction) relaxed up to 6 Å on each side of the interface, and the same atoms of each slab alone, for up to three pairs of endings. The values are those of the pair with the highest work of separation less the cost of its two cuts, which is the potential's less what the bare slabs gain in DFT. Band edges are those of the unstrained bulk crystals in HSE06, plus any spin–orbit shift from r²SCAN in VASP, lined up by the atoms' potentials in each slab's middle, and followed to the interface along any field there.", "check_against_measurements": {"summary": "The valence offsets were compared with published measurements on 103 pairs, whatever face was measured, and the conduction offsets on 40, many of them derived from measured gaps. They were 0.91 and 0.93 eV off (root mean square). Half of the valence offsets were within 0.38 eV, but 19 missed by over 1 eV, and the worst by 3.9 eV. Sorted afterwards, those with a face that is said to be made neutral by a partly filled plane, or with a warning of a field, did no better than predicting no change, and those with a gap of over 6 eV were about 1.2 eV off. The work and the dipole are unchecked. About a fifth of the library was added after this comparison: most of its magnets, ordered alloys and semimetals, every crystal of over 24 atoms, and those with Pr, Nd or a noble gas.", "properties": {"valence offset": {"bar": "missed, with a mean error in a change of 0.92 eV, against a bar of 0.35 and 1.76 for predicting no change", "least_change_taken_as_resolved": "0.95 eV"}, "conduction offset": {"bar": "missed, with a mean error in a change of 0.70 eV, against a bar of 0.35 and 1.42 for predicting no change", "least_change_taken_as_resolved": "0.95 eV"}}}, "known_limit": "Our DFT code often warns that a k-mesh, which is shifted off Γ, lacks the crystal's symmetry. For 107 bulk crystals with that warning, the HSE06 gaps were within 0.1 eV of VASP's. Its effect on the slabs is untested.", "warnings": ["Nothing tests how far the two crystals would react in time, or whether this interface could be grown. Other faces, endings or oxygen contents can give very different values."], "caution": "Some of these results are doubtful; see the notes after them.", "substrate": {"formula": "MgGeAs2", "space_group": "I-42d", "lattice_lengths_A": [5.944, 5.944, 11.071], "face": "(001)", "cells_in_the_ending": 1, "outer_planes_before_relaxing": "As, MgGe at 1.4 Å, As₂ at 2.8 Å (the cut goes through a plane of As₂, and leaves it partly filled, with As)", "on_the_relaxed_bare_face": "each element's outermost atom lies at a depth of 0.0 Å for As, 1.2 Å for Ge and 1.8 Å for Mg", "hse06_gap_eV": 1.51, "r2scan_rvv10_gap_without_spin_orbit_coupling_eV": 1.25, "spin_orbit_coupling_included": true, "bare_ionisation_energy_eV": 5.3, "bare_electron_affinity_eV": 3.78}, "film": {"formula": "Ba3TiS5", "space_group": "I4/mcm", "lattice_lengths_A": [8.427, 8.427, 13.868], "face": "(001)", "cells_in_the_ending": 1, "outer_planes_before_relaxing": "Ba₂S, S₄ at 2.1 Å (the cut goes through a plane of Ba₄S₂, and leaves it partly filled, with Ba₂S)", "on_the_relaxed_bare_face": "each element's outermost atom lies at a depth of 0.0 Å for S, 0.9 Å for Ba and 4.3 Å for Ti", "note": "The lattice lengths are the unstrained crystal's, and the bare levels the strained film's.", "hse06_gap_eV": 2.2, "r2scan_rvv10_gap_without_spin_orbit_coupling_eV": 1.65, "spin_orbit_coupling_included": true, "bare_ionisation_energy_eV": 4.81, "bare_electron_affinity_eV": 2.61}, "fit": "1 cell of Ba₃TiS₅(001) on 2 of MgGeAs₂(001), with [010] along [110], in 70.7 Å² and 118 atoms; the film is strained by −0.2% and −0.2% in the plane and +0.3% along its normal", "values": {"valence_offset_eV": -0.03, "conduction_offset_eV": 0.66, "work_of_separation_J_per_m2": 0.84, "shortest_distance_across_A": 2.31, "interface_dipole_eV": -0.52, "alignment": "between types I and II, as the two valence edges are nearly level"}, "standard_errors": {}, "definitions": {"valence_offset_eV": "The film's valence edge less the substrate's.", "conduction_offset_eV": "The film's conduction edge less the substrate's.", "work_of_separation_J_per_m2": "The energy to part the interface into two relaxed slabs, with the film still strained.", "shortest_distance_across_A": "The shortest distance between an atom of the substrate and one of the film.", "interface_dipole_eV": "How far joining raises the film's levels against the substrate's, from where a common vacuum level puts them."}, "search": ["the learned potential PET-MAD, with D3's dispersion, relaxed 64 placings, and has a work of separation of 0.91 J/m² for this one", "MgGeAs₂ ends, before relaxing and in one cell of its face, in As, MgGe at 1.4 Å, As₂ at 2.8 Å (the cut goes through a plane of As₂, and leaves it partly filled, with As)", "Ba₃TiS₅ ends, before relaxing and in one cell of its face, in Ba₂S, S₄ at 2.1 Å (the cut goes through a plane of Ba₄S₂, and leaves it partly filled, with Ba₂S)"], "other_endings": [], "bonding": "shortest distance across 2.31 Å (S–As, the film's atom first); contacts within 1.17 times their covalent radii and 0.7 Å of both atoms' shortest: S–As 1.4 per nm² at 2.31 Å, S–Mg 1.4 per nm² at 2.41 Å, Ba–As 5.7 per nm² at 3.47–3.88 Å, Ba–Ge 4.2 per nm² at 3.49–3.67 Å, Ba–Mg 2.8 per nm² at 3.66–4.08 Å", "structure": {"cell_A": [[5.944, 5.944, 0.0], [-5.944, 5.944, 0.0], [0.0, 0.0, 57.6]], "symbols": "As Mg Ge As As Mg Ge As As Mg Ge As As Mg Ge As As Mg Ge As As Mg Ge As As Mg Ge As As Mg Ge As As Mg Ge As As Mg Ge As As Mg Ge As As Mg Ge As As Mg Ge As As Mg Ge As As Mg Ge As As Mg Ge As Ba Ba S S S S S Ba Ba Ti Ti S S S S Ba Ba Ba Ba S S S S S S Ba Ba Ti Ti S S S S Ba Ba Ba Ba S S S S S S Ba Ba Ti Ti S S S S Ba Ba S", "substrate_atoms": 64, "positions_from_the_learned_potential_A": [[3.68, 4.07, 6.9], [-0.21, 3.31, 8.25], [-2.63, 5.51, 8.61], [1.44, 4.6, 9.8], [-1.4, 7.3, 9.69], [-2.97, 8.87, 11.12], [0.0, 0.03, 11.2], [1.34, 1.49, 12.55], [-1.34, 10.4, 12.55], [-2.97, 5.94, 13.94], [0.0, 2.97, 13.94], [-1.49, 7.58, 15.32], [1.49, 4.31, 15.32], [0.0, 0.0, 16.7], [2.97, 2.97, 16.7], [4.31, 4.46, 18.09], [-4.31, 7.43, 18.09], [0.0, 2.97, 19.47], [-2.97, 5.94, 19.47], [1.49, 4.61, 20.86], [-1.49, 7.28, 20.86], [2.97, 2.97, 22.24], [0.0, 0.0, 22.24], [-4.55, 7.34, 23.68], [-1.38, 10.46, 23.61], [-2.87, 5.79, 25.07], [0.01, 2.95, 24.94], [-1.65, 7.71, 26.3], [1.51, 4.14, 26.47], [0.94, 1.21, 27.03], [-2.78, 8.88, 28.17], [-3.89, 6.98, 29.27], [-2.26, 4.07, 6.9], [-0.21, 9.25, 8.25], [3.32, 5.51, 8.61], [-4.51, 4.6, 9.8], [4.55, 7.3, 9.69], [2.98, 8.87, 11.12], [0.0, 5.97, 11.2], [1.34, 7.43, 12.55], [-1.34, 4.46, 12.55], [2.97, 5.94, 13.94], [0.0, 8.92, 13.94], [-1.49, 1.63, 15.32], [1.49, 10.26, 15.32], [0.0, 5.94, 16.7], [-2.97, 2.97, 16.7], [-1.63, 4.46, 18.09], [1.63, 7.43, 18.09], [0.0, 8.92, 19.47], [2.97, 5.94, 19.47], [-4.46, 4.61, 20.86], [4.46, 7.28, 20.86], [-2.97, 2.97, 22.24], [0.0, 5.94, 22.24], [1.34, 7.42, 23.69], [-1.32, 4.42, 23.56], [2.97, 5.92, 25.16], [-0.08, 8.94, 24.95], [-1.56, 1.81, 26.45], [1.18, 10.37, 26.55], [0.18, 6.24, 27.16], [-2.27, 4.01, 27.35], [1.76, 9.37, 28.81], [-1.98, 2.41, 50.39], [2.79, 4.15, 50.29], [1.66, 6.74, 50.7], [4.59, 5.88, 48.48], [0.35, 3.58, 48.53], [-1.6, 8.18, 48.33], [-3.28, 4.05, 48.27], [1.47, 7.05, 47.07], [-4.35, 6.97, 46.78], [-1.38, 3.97, 47.09], [-1.42, 10.02, 47.09], [-1.44, 2.26, 45.65], [2.74, 4.14, 45.72], [-1.29, 5.76, 45.73], [0.32, 9.95, 45.66], [-1.4, 8.05, 43.59], [4.54, 5.94, 43.59], [-3.32, 4.02, 43.59], [0.52, 4.03, 43.58], [-4.38, 7.0, 43.58], [1.57, 7.0, 43.59], [-1.4, 5.8, 41.47], [0.37, 9.96, 41.47], [-1.4, 2.25, 41.47], [2.76, 4.03, 41.47], [-4.38, 7.0, 40.11], [1.57, 7.0, 40.11], [-1.4, 9.97, 40.11], [-1.4, 4.03, 40.11], [-1.4, 8.19, 38.75], [-3.18, 4.02, 38.74], [4.54, 5.8, 38.74], [0.37, 4.03, 38.74], [-1.4, 2.11, 36.63], [-1.41, 5.94, 36.63], [2.62, 4.02, 36.63], [0.52, 9.97, 36.63], [1.57, 7.0, 36.62], [-4.38, 7.0, 36.63], [4.54, 5.79, 34.6], [0.37, 3.96, 34.56], [-1.46, 8.23, 34.49], [-3.14, 4.01, 34.53], [1.53, 7.03, 33.35], [-4.33, 6.94, 33.31], [-1.37, 3.97, 33.13], [-1.43, 10.04, 33.12], [-1.28, 2.14, 31.76], [2.73, 4.36, 31.76], [-1.22, 5.79, 31.87], [0.42, 10.13, 31.9], [4.73, 5.68, 29.68], [0.34, 4.0, 29.89], [1.72, 7.07, 28.84]], "relaxed_positions_A": [[3.68, 4.07, 6.9], [-0.21, 3.31, 8.25], [-2.63, 5.51, 8.61], [1.44, 4.6, 9.8], [-1.4, 7.3, 9.69], [-2.97, 8.87, 11.12], [0.0, 0.03, 11.2], [1.34, 1.49, 12.55], [-1.34, 10.4, 12.55], [-2.97, 5.94, 13.94], [0.0, 2.97, 13.94], [-1.49, 7.58, 15.32], [1.49, 4.31, 15.32], [0.0, 0.0, 16.7], [2.97, 2.97, 16.7], [4.31, 4.46, 18.09], [-4.31, 7.43, 18.09], [0.0, 2.97, 19.47], [-2.97, 5.94, 19.47], [1.49, 4.61, 20.86], [-1.49, 7.28, 20.86], [2.97, 2.97, 22.24], [0.0, 0.0, 22.24], [-4.56, 7.36, 23.67], [-1.37, 10.45, 23.62], [-2.89, 5.78, 25.06], [0.0, 2.97, 24.96], [-1.69, 7.7, 26.28], [1.5, 4.16, 26.5], [0.9, 1.18, 27.08], [-2.78, 8.88, 28.17], [-3.9, 7.01, 29.32], [-2.26, 4.07, 6.9], [-0.21, 9.25, 8.25], [3.32, 5.51, 8.61], [-4.51, 4.6, 9.8], [4.55, 7.3, 9.69], [2.98, 8.87, 11.12], [0.0, 5.97, 11.2], [1.34, 7.43, 12.55], [-1.34, 4.46, 12.55], [2.97, 5.94, 13.94], [0.0, 8.92, 13.94], [-1.49, 1.63, 15.32], [1.49, 10.26, 15.32], [0.0, 5.94, 16.7], [-2.97, 2.97, 16.7], [-1.63, 4.46, 18.09], [1.63, 7.43, 18.09], [0.0, 8.92, 19.47], [2.97, 5.94, 19.47], [-4.46, 4.61, 20.86], [4.46, 7.28, 20.86], [-2.97, 2.97, 22.24], [0.0, 5.94, 22.24], [1.36, 7.4, 23.68], [-1.32, 4.42, 23.56], [2.98, 5.9, 25.17], [-0.07, 8.92, 24.96], [-1.59, 1.81, 26.46], [1.18, 10.37, 26.57], [0.13, 6.24, 27.19], [-2.28, 4.01, 27.4], [1.7, 9.36, 28.85], [-1.96, 2.42, 50.43], [2.8, 4.16, 50.33], [1.67, 6.75, 50.74], [4.61, 5.89, 48.52], [0.36, 3.59, 48.57], [-1.58, 8.19, 48.38], [-3.26, 4.06, 48.31], [1.49, 7.06, 47.11], [-4.33, 6.98, 46.82], [-1.37, 3.98, 47.13], [-1.4, 10.03, 47.14], [-1.42, 2.27, 45.69], [2.75, 4.15, 45.76], [-1.28, 5.77, 45.77], [0.33, 9.96, 45.7], [-1.38, 8.06, 43.63], [4.55, 5.95, 43.63], [-3.31, 4.03, 43.63], [0.53, 4.04, 43.63], [-4.36, 7.0, 43.62], [1.58, 7.01, 43.63], [-1.39, 5.81, 41.51], [0.39, 9.97, 41.51], [-1.38, 2.26, 41.51], [2.78, 4.04, 41.51], [-4.36, 7.01, 40.15], [1.58, 7.01, 40.15], [-1.39, 9.98, 40.15], [-1.39, 4.03, 40.15], [-1.39, 8.2, 38.79], [-3.16, 4.03, 38.79], [4.56, 5.81, 38.79], [0.39, 4.04, 38.79], [-1.38, 2.11, 36.67], [-1.39, 5.95, 36.67], [2.64, 4.03, 36.67], [0.53, 9.98, 36.67], [1.58, 7.0, 36.67], [-4.36, 7.01, 36.67], [4.56, 5.81, 34.61], [0.39, 3.95, 34.57], [-1.44, 8.25, 34.53], [-3.13, 4.01, 34.57], [1.54, 7.03, 33.42], [-4.32, 6.94, 33.36], [-1.36, 3.98, 33.16], [-1.4, 10.05, 33.16], [-1.27, 2.16, 31.77], [2.75, 4.39, 31.79], [-1.21, 5.82, 31.93], [0.45, 10.13, 31.93], [4.75, 5.7, 29.73], [0.37, 4.04, 29.94], [1.73, 7.05, 28.81]], "largest_force_eV_per_A": 0.028}, "notes_on_the_results": {"warnings": ["MgGeAs₂'s bare levels, and so the dipole, are those of its partly filled plane, and may be far from a real surface's. So may the line-up, where the crystals hardly bond.", "Ba₃TiS₅'s bare levels, and so the dipole, are those of its partly filled plane, and may be far from a real surface's. So may the line-up, where the crystals hardly bond.", "The joined cell has rearranged, moving an atom of As in MgGeAs₂ by 2.0 Å, and another search could end elsewhere.", "Alone, the slab of MgGeAs₂ has rearranged, moving an atom of As by 2.8 Å. Its bare levels are that slab's, and the work is measured against it."]}, "run_times": ["structure search with the learned potential PET-MAD and D3 (118 atoms): 168 s on 16 vCPUs (Intel Xeon).", "r²SCAN+rVV10 potentials and edges of a bulk crystal in our DFT code, 2 runs (8 to 18 atoms): 6 to 9 s each on 16 vCPUs (AMD EPYC).", "HSE06 band edges of a bulk crystal in our DFT code, 2 runs (8 to 18 atoms): 21 to 25 s each on 16 vCPUs (AMD EPYC, Intel Xeon).", "r²SCAN+rVV10 relaxation of a slab in our DFT code, 3 runs (54 to 118 atoms): 87 to 349 s each on 16 vCPUs (Intel Xeon).", "r²SCAN+rVV10 single point of a slab in our DFT code, 3 runs (54 to 118 atoms): 90 to 435 s each on 16 vCPUs (Intel Xeon)."]}